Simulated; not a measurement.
{"formula": "FrPN2", "space_group": "C2/c", "property": "effective masses", "method": {"name": "r²SCAN without spin–orbit coupling or phonons, as the bare bands' conductivity masses, averaged over each edge's carriers at 300 K", "program": "The DFT code and BoltzTraP2 26.3.1", "known_error": "In our tests against HSE06 with spin–orbit coupling, r²SCAN's mean masses were 8% off for the electrons of 12 semiconductors and 13% off for the holes of nine, which were mostly too light."}, "notes": ["A carrier's mass is the harmonic mean over directions.", "The distance to the next band is the least at one k-point, among the states within 0.1 eV of the edge.", "Values are capped at 50 mₑ. A heavier mass is only rough, and the interpolation's noise can make it far too light.", "Coordinates of k are in the reciprocal axes of the conventional cell.", "The remaining notes are on the crystal's structure and ground state.", "Nearly all the compounds of Fr from which the hull is built are copies of like elements' compounds, so a missing competing phase is likelier than usual.", "The gap in r²SCAN is typically 20 to 30% too narrow, by our tests."], "values": {"electron_mass_mₑ": 0.37, "electron_masses_by_direction_mₑ": {"at 17° from the normal to the ab plane": 0.33, "at 17° from a": 0.38, "along b": 0.4}, "electron_density_of_states_mass_mₑ": 0.36, "effective_density_of_conduction_states_at_300_K_per_cm3": 5.5e+18, "conduction_bottom_at": "Γ", "distance_to_the_next_conduction_band_eV": 1.14, "hole_mass_mₑ": 2.2, "hole_masses_by_direction_mₑ": {"along c": 0.81, "normal to the bc plane": 7.8, "along b": "over 50"}, "hole_density_of_states_mass_mₑ": 6.1, "effective_density_of_valence_states_at_300_K_per_cm3": 3.8e+20, "valence_top_at": "zone-boundary point k = (0, 1, 0)", "distance_to_the_next_valence_band_eV": 1.24}, "structure": {"cell": {"a": 6.76, "b": 11.426, "c": 4.549, "beta": 108.72}, "sites": [["Fr", "4e", 0, 0.1557, 0.25], ["P", "4e", 0, 0.5009, 0.25], ["N", "8f", 0.1357, 0.4255, 0.0661]], "relaxed_in": "r²SCAN", "starting_structure": "a guess, made by putting other elements into another crystal's structure, with its cell estimated from like compounds, by learned potentials and a fit to DFT's volumes"}, "ground_state": {"method": "r²SCAN", "program": "dft", "energy_above_hull_meV_per_atom": 0, "magnetic_order": "none"}, "notes_on_the_results": {"notes": ["The valence band comes within 0.02 eV of its top at Γ too.", "Holes, whose edge lies at the zone-boundary point k = (0, 1, 0): 0.81 mₑ along c, 7.85 normal to the bc plane and 420 along b, with a harmonic mean of 2.20. Their band comes within 0.02 eV of that edge at Γ, where the gap counts as direct. Their density-of-states mass, with all bands and valleys, is 6.12 mₑ. At the edge's own wavevector, the next band lies 1.30 eV lower. Among the states within 0.1 eV of the edge, that vertical distance falls to about 1.24 eV."]}, "run_times": {"this_property": ["r²SCAN single point with band energies, 2 runs (8 atoms, 60 k-points): 8 s (bands at 1 k-point) and 20 s (bands at 109 k-points) on 4 vCPUs (Intel Xeon).", "r²SCAN single point with band energies, 4 runs (8 atoms, 60 k-points): from 10 s (bands at 320 k-points) to 17 s (bands at 258 k-points) on 16 vCPUs (Intel Xeon), summing to 55 s.", "BoltzTraP2, band interpolation and Boltzmann transport (8 atoms, 2 bands, 610 irreducible k-points): 6 s on 4 vCPUs (AMD EPYC).", "Together these used 17 vCPU-minutes."]}}